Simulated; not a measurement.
{"formula": "RhPoCl", "space_group": "C2/m", "property": "effective masses", "method": {"name": "r²SCAN+rVV10 without spin–orbit coupling or phonons, as the bare bands' conductivity masses, averaged over each edge's carriers at 300 K", "program": "The DFT code and BoltzTraP2 26.3.1", "known_error": "We have no test on the edges of a gap that may lie between d levels, whose masses depend strongly on the functional."}, "notes": ["The layers lie in the bc plane.", "A carrier's mass is the harmonic mean over directions.", "The distance to the next band is the least at one k-point, among the states within 0.1 eV of the edge.", "Spin–orbit coupling on its heavy atoms can change the masses markedly.", "Coordinates of k are in the reciprocal axes of the conventional cell.", "The remaining notes are on the crystal's structure and ground state.", "Nearly all the compounds of Po from which the hull is built are copies of like elements' compounds, so a missing competing phase is likelier than usual."], "caution": "Some of these results are doubtful; see the notes after them.", "structure": {"cell": {"a": 13.296, "b": 3.745, "c": 6.741, "beta": 120.2}, "sites": [["Rh", "4i", 0.2505, 0, 0.2408], ["Po", "4i", 0.1285, 0, 0.4548], ["Cl", "4i", 0.368, 0, 0.0421]], "relaxed_in": "r²SCAN+rVV10", "starting_structure": "a guess, made by putting other elements into another crystal's structure, with its cell estimated from like compounds, by learned potentials and a fit to DFT's volumes"}, "values": {"electron_mass_mₑ": 0.46, "electron_masses_by_direction_mₑ": {"along b": 0.33, "at 15° from the normal to the ab plane": 0.49, "at 15° from a": 0.71}, "electron_mass_within_layers_mₑ": 0.42, "electron_density_of_states_mass_mₑ": 1.3, "effective_density_of_conduction_states_at_300_K_per_cm3": 3.7e+19, "conduction_bottom_at": "near k = (0.36, 0.27, 0.31)", "distance_to_the_next_conduction_band_eV": 0.33, "hole_mass_mₑ": 1.2, "hole_masses_by_direction_mₑ": {"at 14° from a": 0.56, "along b": 2.6, "at 14° from the normal to the ab plane": 3.4}, "hole_mass_within_layers_mₑ": 1.4, "hole_density_of_states_mass_mₑ": 2.4, "effective_density_of_valence_states_at_300_K_per_cm3": 9.1e+19, "valence_top_at": "near k = (1.02, 0.01, −0.41)", "distance_to_the_next_valence_band_eV": 0.39}, "ground_state": {"method": "r²SCAN+rVV10", "program": "dft", "energy_above_hull_meV_per_atom": 0, "magnetic_order": "none"}, "notes_on_the_results": {"notes": ["The gap of these bands, 0.78 eV, is well under HSE06's with spin–orbit coupling, 1.32, but HSE06 can overstate the gaps of such compounds, so either may be the nearer.", "The remaining notes are on the crystal's structure and ground state.", "In our tests on compounds of Rh, Ir, Pd, Pt or Au with oxygen or a halogen, so narrow a gap in r²SCAN+rVV10 was typically 45 to 65% narrower than HSE06's, which may itself be too wide."]}, "run_times": {"this_property": ["r²SCAN+rVV10 single point with band energies, 2 runs (6 atoms, 144 k-points): 24 s (bands at 2 k-points) and 39 s (bands at 112 k-points) on 4 vCPUs (Intel Xeon).", "r²SCAN+rVV10 single point with band energies, 4 runs (6 atoms, 144 k-points): from 8 s (bands at 276 k-points) to 20 s (bands at 320 k-points) on 16 vCPUs, summing to 45 s.", "BoltzTraP2, band interpolation and Boltzmann transport (6 atoms, 4 bands, 599 irreducible k-points): 11 s on 4 vCPUs (AMD EPYC).", "Together these used 17 vCPU-minutes."]}}